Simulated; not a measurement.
{"series": "Core-level shifts of Mg in zinc-blende GaP", "what_changes": "its site, its partner and the charge", "about": "These values are gathered from the members' own records, and the series may have further members that aren't given here. A pair of members is compared in the methods that have both. The methods disagree on it if two put it in opposite orders, each by more than any stated margin, and it's otherwise too close to tell if one is within that margin. Signs are counted likewise. A percentage is null where the mean size is within the margin. Agreement between methods doesn't show that they're right.", "quantities": [{"quantity": "its Mg 2p shift, against the line of Mg_Ga(-1) in the same crystal, in eV", "methods_and_checks": ["Each is a ΔSCF shift in VASP, with a whole core hole, on r²SCAN's structure in a cell of 216 sites, and is positive for a higher binding energy. A small v is a vacancy. This method missed its lab check: r²SCAN's shifts of hosts' atoms were a mean 56% off those measured for the same bonds at surfaces, at interfaces and in films, mostly too large at charged defects and too small at neutral ones, and its shifts of guests were 89% off. That of Si–H in silicon had the wrong sign, and no metal's line was checked. In our test on one pair of gas molecules, the frozen core of this PAW file for Mg made the Mg 2p shift 13% larger than all-electron ΔSCF's in PySCF. With one k-point, atoms that should be alike beside a deep defect in silicon can differ in their places and shifts, and the most shifted of them is the one given. This host has shown the same error."], "members": [{"member": "Mg_Ga–H_i(0)", "note": "The Mg has 1 H at 1.94 Å and 3 P at 2.39 to 2.42 Å.", "r²SCAN": 0.97, "HSE06": 0.99, "PBEsol": 0.9}, {"member": "Mg_Ga–N_P(-1)", "note": "The Mg has 1 N at 2.11 Å and 3 P at 2.52 Å.", "r²SCAN": 0.56, "HSE06": 0.56, "PBEsol": 0.52}, {"member": "Mg_Ga–O_P(-2)", "note": "The Mg has 1 O at 1.98 Å, 3 P at 2.58 to 2.63 Å and 1 Ga at 2.88 Å.", "r²SCAN": 0.24, "HSE06": 0.23, "PBEsol": 0.23}, {"member": "Mg_Ga–O_P(0)", "note": "The Mg has 1 O at 2.10 Å and 3 P at 2.52 Å.", "r²SCAN": 1.32, "HSE06": 1.34, "PBEsol": 1.23}, {"member": "Mg_Ga–S_P(0)", "note": "The Mg has 3 P at 2.45 Å and 1 S at 2.47 Å.", "r²SCAN": 0.79, "HSE06": 0.8, "PBEsol": 0.74}, {"member": "Mg_Ga–Si_Ga(0)", "note": "The Mg has 4 P at 2.45 to 2.50 Å.", "r²SCAN": 0.38, "HSE06": 0.38, "PBEsol": 0.36}, {"member": "Mg_Ga–Te_P(0)", "note": "The Mg has 3 P at 2.43 Å and 1 Te at 2.72 Å.", "r²SCAN": 0.53, "HSE06": 0.54, "PBEsol": 0.5}, {"member": "Mg_Ga–v_Ga(-2)", "note": "The Mg has 4 P at 2.47 to 2.69 Å.", "r²SCAN": 0.65, "HSE06": 0.69, "PBEsol": 0.58}, {"member": "Mg_Ga–v_P(+2)", "note": "The Mg has 3 P at 2.41 Å.", "r²SCAN": 1.66, "HSE06": 1.71, "PBEsol": 1.6}, {"member": "Mg_Ga–v_P(-2)", "note": "The Mg has 3 P at 2.52 to 2.62 Å and 1 Ga at 2.87 Å.", "r²SCAN": 0.5, "HSE06": 0.51, "PBEsol": 0.47}, {"member": "Mg_Ga–v_P(0)", "note": "The Mg has 3 P at 2.49 to 2.51 Å.", "r²SCAN": 1.15, "HSE06": 1.18, "PBEsol": 1.09}], "agreement": {"margin": 0.1, "all methods": {"on_each_member's_sign": {"agree": 11, "disagree": 0}, "on_each_pair's_order": {"agree": 50, "disagree": 0, "too_close_to_tell": 5}}, "HSE06 against r²SCAN": {"on_each_member's_sign": {"agree": 11, "disagree": 0}, "on_each_pair's_order": {"agree": 51, "disagree": 0, "too_close_to_tell": 4}, "mean_difference": 0.0164, "mean_absolute_difference_as_percent_of_the_mean_size": 2.3, "mean_absolute_difference_in_changes_between_members_as_percent_of_their_mean_size": 4.2}, "PBEsol against r²SCAN": {"on_each_member's_sign": {"agree": 11, "disagree": 0}, "on_each_pair's_order": {"agree": 50, "disagree": 0, "too_close_to_tell": 5}, "mean_difference": -0.0482, "mean_absolute_difference_as_percent_of_the_mean_size": 6.1, "mean_absolute_difference_in_changes_between_members_as_percent_of_their_mean_size": 5.7}}}]}